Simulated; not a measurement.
{"formula": "Ga2Sn2Se5", "space_group": "Pna2_1", "property": "effective masses", "method": {"name": "r²SCAN+rVV10 without spin–orbit coupling or phonons, as the bare bands' conductivity masses, averaged over each edge's carriers at 300 K", "program": "The DFT code and BoltzTraP2 26.3.1", "known_error": "In our tests against HSE06 with spin–orbit coupling, r²SCAN's mean masses were 8% off for the electrons of 12 semiconductors and 13% off for the holes of nine, which were mostly too light."}, "notes": ["A carrier's mass is the harmonic mean over directions.", "The distance to the next band is the least at one k-point, among the states within 0.1 eV of the edge.", "Spin–orbit coupling on its heavy atoms can change the masses markedly.", "Coordinates of k are in the reciprocal axes of the conventional cell.", "The remaining notes are on the crystal's structure and ground state.", "The gap in r²SCAN+rVV10 is typically 20 to 30% too narrow, by our tests."], "values": {"electron_mass_mₑ": 0.46, "electron_masses_by_direction_mₑ": {"along b": 0.28, "along c": 0.4, "along a": 2.1}, "electron_density_of_states_mass_mₑ": 1.3, "effective_density_of_conduction_states_at_300_K_per_cm3": 3.7e+19, "conduction_bottom_at": "near k = (0.47, 0.35, 0.03)", "distance_to_the_next_conduction_band_eV": 0.0, "hole_mass_mₑ": 0.54, "hole_masses_by_direction_mₑ": {"along c": 0.23, "along a": 1.3, "along b": 2.7}, "hole_density_of_states_mass_mₑ": 0.87, "effective_density_of_valence_states_at_300_K_per_cm3": 2e+19, "valence_top_at": "Γ", "distance_to_the_next_valence_band_eV": 0.09}, "structure": {"cell": {"a": 12.887, "b": 6.513, "c": 11.386}, "sites": [["Ga", "4a", 0.178, 0.1519, 0], ["Ga", "4a", 0.2273, 0.6449, 0.1679], ["Sn", "4a", 0.0243, 0.4408, 0.5248], ["Sn", "4a", 0.0377, 0.0567, 0.2946], ["Se", "4a", -0.003, 0.1395, 0.0568], ["Se", "4a", 0.0523, 0.6424, 0.2474], ["Se", "4a", 0.1774, 0.9597, 0.8172], ["Se", "4a", 0.2148, 0.4963, 0.6504], ["Se", "4a", 0.2238, 0.5021, 0.9745]], "relaxed_in": "r²SCAN+rVV10", "starting_structure": "a guess, made by putting other elements into another crystal's structure, and relaxing or resizing it with learned potentials"}, "ground_state": {"method": "r²SCAN+rVV10", "program": "dft", "energy_above_hull_meV_per_atom": 0, "magnetic_order": "none"}, "run_times": {"this_property": ["r²SCAN+rVV10 single point with band energies, 7 runs (36 atoms, 12 k-points): from 15 s (bands at 1 k-point) to 5.8 min (bands at 320 k-points) on 16 vCPUs (AMD EPYC), summing to 23 min.", "BoltzTraP2, band interpolation and Boltzmann transport (36 atoms, 10 bands, 594 irreducible k-points): 7 s on 4 vCPUs (AMD EPYC).", "Together these used 6.1 vCPU-hours."]}}